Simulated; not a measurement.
{"series": "Selective deposition: Mo(cht)(CO)₃ [tricarbonyl(cycloheptatriene)molybdenum] on a layer of hexyne [3-hexyne] on each surface", "what_changes": "the surface", "about": "These values are gathered from the members' own records, and the series may have further members that aren't given here. A pair of members is compared in the methods that have both. The methods disagree on it if two put it in opposite orders, each by more than any stated margin, and it's otherwise too close to tell if one is within that margin. Signs are counted likewise. A percentage is null where the mean size is within the margin. Agreement between methods doesn't show that they're right.", "quantities": [{"quantity": "the whole precursor's adsorption energy on the full layer, in eV", "methods_and_checks": ["Plane-wave PAW DFT on slabs in the DFT code. Learned potentials proposed the structures, r²SCAN+rVV10 converged them, and any other method is a single point on those. Energies have no zero-point terms. Each member has the fastest of its searched reactions, by transition-state theory at 250 °C and 10 Pa, so the sort can change along the series. A product can fall back until its by-product leaves, or until a further step uses it up, which is assumed to take a second. An H atom that splits off an arriving molecule on a metal is assumed not to return. The layer is one packing in a small periodic cell, on an ideal slab, and a missing molecule repeats in every cell. A real layer has a range of gaps, and boundaries and dirt, and can spread aside to make room. A co-reactant can also change it, as by hydrolysing a silane's remaining ligands. So these numbers don't say whether a real film grows. No barrier in a layer has been checked against a measurement. Forty cases on layers were searched again, from another seed and with twice the effort. In r²SCAN+rVV10, 76 bound states moved by 0.06 eV on average (5% of the binding), and three were lower by 0.2 to 0.9 eV. 126 reactions' tops moved by 0.15 eV (13% of their mean distance from the gas's level): 12 were lower by 0.2 to 1.3 eV, and 14 higher by 0.2 to 1.0. So the fastest rate at 250 °C moved over a hundredfold on 17 of 75 faces. Both searches share their potentials and their rules for sites, and can miss the same path. These are calculated steps on ideal slabs, and no forecast of whether or where a film grows, even where the methods agree. A rule that we built on such steps called 22 of 50 published cases of selective deposition rightly (44%), where always saying “no selectivity” gets 25."], "members": [{"member": "bare Mo(110)", "r²SCAN+rVV10": -0.69, "rev-vdW-DF2": -0.58, "optB88-vdW": -0.81}, {"member": "bare TiN(100)", "r²SCAN+rVV10": -0.68, "rev-vdW-DF2": -0.46, "optB88-vdW": -0.79}]}, {"quantity": "the energy of the fastest reaction's top on the full layer, from the reactants, in eV"}, {"quantity": "the whole precursor's adsorption energy on the layer with one molecule missing, in eV", "methods_and_checks": ["Plane-wave PAW DFT on slabs in the DFT code. Learned potentials proposed the structures, r²SCAN+rVV10 converged them, and any other method is a single point on those. Energies have no zero-point terms. Each member has the fastest of its searched reactions, by transition-state theory at 250 °C and 10 Pa, so the sort can change along the series. A product can fall back until its by-product leaves, or until a further step uses it up, which is assumed to take a second. An H atom that splits off an arriving molecule on a metal is assumed not to return. The layer is one packing in a small periodic cell, on an ideal slab, and a missing molecule repeats in every cell. A real layer has a range of gaps, and boundaries and dirt, and can spread aside to make room. A co-reactant can also change it, as by hydrolysing a silane's remaining ligands. So these numbers don't say whether a real film grows. No barrier in a layer has been checked against a measurement. Forty cases on layers were searched again, from another seed and with twice the effort. In r²SCAN+rVV10, 76 bound states moved by 0.06 eV on average (5% of the binding), and three were lower by 0.2 to 0.9 eV. 126 reactions' tops moved by 0.15 eV (13% of their mean distance from the gas's level): 12 were lower by 0.2 to 1.3 eV, and 14 higher by 0.2 to 1.0. So the fastest rate at 250 °C moved over a hundredfold on 17 of 75 faces. Both searches share their potentials and their rules for sites, and can miss the same path. These are calculated steps on ideal slabs, and no forecast of whether or where a film grows, even where the methods agree. A rule that we built on such steps called 22 of 50 published cases of selective deposition rightly (44%), where always saying “no selectivity” gets 25."], "members": [{"member": "bare Mo(110)", "r²SCAN+rVV10": -0.67, "rev-vdW-DF2": -0.49, "optB88-vdW": -0.77}, {"member": "bare TiN(100)", "r²SCAN+rVV10": -1.32, "rev-vdW-DF2": -0.91, "optB88-vdW": -1.29}]}, {"quantity": "the energy of the fastest reaction's top on the layer with one molecule missing, from the reactants, in eV"}]}